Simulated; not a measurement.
{"series": "The slip by 1/3[1 -1 0 0] on (0 0 0 1) in hcp Os, by normal strain", "what_changes": "the normal strain", "about": "These values are gathered from the members' own records, and the series may have further members that aren't given here. A pair of members is compared in the methods that have both. The methods disagree on it if two put it in opposite orders, each by more than any stated margin, and it's otherwise too close to tell if one is within that margin. Signs are counted likewise. A percentage is null where the mean size is within the margin. Agreement between methods doesn't show that they're right.", "quantities": [{"quantity": "the highest energy on the straight path, in mJ/m²", "methods_and_checks": [{"for": ["−3% of normal strain", "+3% of normal strain"], "about": "r²SCAN relaxed a member in the DFT code, with plane waves and PAW, and any other functional is a single point on that structure, scaled to its own volume but for HSE06 and TASK. The strain lies along the normal, with the plane's lattice held. Every functional's energy is at r²SCAN's constant normal stress, and counts the work done against that, which is most of the strain's effect, so their agreement on it says little. The energy of slip hasn't been checked against measurements. The effect of strain or of carriers hasn't been checked against measurements."}, {"for": ["none"], "about": "r²SCAN relaxed a member in the DFT code, with plane waves and PAW, and any other functional is a single point on that structure, scaled to its own volume but for HSE06 and TASK. The energy of slip hasn't been checked against measurements."}], "members": [{"member": "−3% of normal strain", "r2SCAN": 1702.0, "PBEsol": 1686.0, "RPBE": 1566.0, "LDA": 1708.0}, {"member": "none", "r2SCAN": 1365.0, "PBEsol": 1355.0, "RPBE": 1226.0, "LDA": 1381.0}, {"member": "+3% of normal strain", "r2SCAN": 1033.0, "PBEsol": 1036.0, "RPBE": 886.0, "LDA": 1068.0}], "agreement": {"margin": 5.0, "all methods": {"on_each_member's_sign": {"agree": 3, "disagree": 0}, "on_each_pair's_order": {"agree": 3, "disagree": 0}}, "PBEsol against r2SCAN": {"on_each_member's_sign": {"agree": 3, "disagree": 0}, "on_each_pair's_order": {"agree": 3, "disagree": 0}, "mean_difference": -7.67, "mean_absolute_difference_as_percent_of_the_mean_size": 0.7, "mean_absolute_difference_in_changes_between_members_as_percent_of_their_mean_size": 2.8}, "RPBE against r2SCAN": {"on_each_member's_sign": {"agree": 3, "disagree": 0}, "on_each_pair's_order": {"agree": 3, "disagree": 0}, "mean_difference": -141.0, "mean_absolute_difference_as_percent_of_the_mean_size": 10.3, "mean_absolute_difference_in_changes_between_members_as_percent_of_their_mean_size": 1.6}, "LDA against r2SCAN": {"on_each_member's_sign": {"agree": 3, "disagree": 0}, "on_each_pair's_order": {"agree": 3, "disagree": 0}, "mean_difference": 19.0, "mean_absolute_difference_as_percent_of_the_mean_size": 1.4, "mean_absolute_difference_in_changes_between_members_as_percent_of_their_mean_size": 4.3}}}]}